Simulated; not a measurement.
{"material": "amorphous Si₉₅Ti₅ oxynitride with 30% N", "family": "silicate, aluminate and oxynitride glasses", "design": {"Al": 0, "Mg": 0, "Sr": 0, "La": 0, "Y": 0, "Sc": 0, "Ta": 0, "Ti": 5, "nitrogen": 30}, "nominal_atomic_percent": {"Si": 34.68, "Ti": 1.82, "O": 44.44, "N": 19.05}, "method": "One small cell of this glass, which a learned potential quenched from the melt. r²SCAN in the DFT code relaxed the atoms without spin, in a cell whose volume the potential had set, and HSE06 was run on the result. A gap lies between a cell's highest filled and lowest empty levels at Γ, so tail and defect states count. The formation energy is from the elements' crystals and O₂ and N₂ molecules, with no correction. The quench is many orders of magnitude faster than any real melt's, and the glass has no hydrogen or pores, so a deposited film may be denser or lighter. This composition may crystallise, unmix or lose nitrogen when it is really melted.", "check_against_measurements": "None of these values has been checked against measurements.", "atoms_in_the_cell": {"N": 14, "O": 35, "Si": 27, "Ti": 1}, "shows_crystalline_order": false, "formation_energy_ev_per_atom": -2.278, "r2scan_gap_ev": 1.347, "hse06_gap_ev": 2.449, "relaxation": {"converged": true, "steps": 7, "energy_change_ev": -0.168, "largest_force_left_ev_per_angstrom": 0.043}, "structure_from_the_learned_potential": {"cubic_cell_side_angstrom": 10.037, "positions_angstrom": {"N": [[8.029, 3.287, 6.423], [4.035, 4.685, 9.268], [5.007, 5.559, 3.084], [0.501, 2.42, 7.596], [2.51, 5.2, 1.444], [7.215, 4.02, 8.953], [10.024, 6.98, 3.934], [3.773, 7.203, 1.015], [9.058, 6.083, 9.769], [1.859, 6.382, 8.763], [4.084, 6.162, 7.017], [3.981, 0.321, 1.843], [5.635, 9.271, 0.323], [6.821, 1.155, 5.132]], "O": [[7.286, 6.158, 3.646], [2.501, 2.539, 1.167], [5.371, 3.816, 6.917], [7.278, 4.728, 1.419], [6.15, 1.953, 0.523], [6.892, 5.872, 6.957], [5.495, 8.303, 3.027], [0.753, 4.108, 9.896], [2.769, 6.798, 3.696], [0.53, 8.108, 0.462], [8.623, 1.728, 9.481], [1.85, 8.948, 4.762], [6.523, 1.621, 7.938], [8.365, 7.729, 1.883], [6.486, 6.635, 9.857], [0.695, 3.14, 5.296], [1.81, 1.602, 3.503], [2.845, 3.648, 6.869], [8.714, 0.642, 7.053], [9.925, 4.996, 7.455], [2.447, 1.032, 6.246], [0.59, 0.059, 8.837], [6.595, 0.774, 2.707], [2.891, 8.581, 7.123], [6.773, 3.378, 3.507], [2.855, 9.219, 9.706], [4.42, 9.748, 5.241], [1.584, 6.642, 6.025], [5.951, 8.16, 7.846], [8.117, 8.621, 9.493], [5.651, 7.438, 5.336], [0.527, 3.648, 2.533], [1.261, 0.294, 1.4], [9.009, 1.894, 3.632], [7.762, 8.623, 4.313]], "Si": [[9.625, 1.173, 8.305], [7.466, 1.599, 6.597], [7.502, 5.355, 9.974], [5.748, 6.931, 3.8], [5.636, 0.639, 1.333], [2.92, 9.565, 5.813], [1.849, 2.448, 6.581], [1.315, 9.438, 0.06], [1.553, 3.859, 1.255], [9.662, 3.596, 6.722], [7.098, 2.331, 9.306], [3.121, 5.876, 9.967], [0.474, 2.531, 3.695], [4.054, 4.514, 7.635], [6.546, 4.803, 2.824], [5.609, 6.896, 6.88], [9.039, 7.653, 0.419], [0.407, 5.423, 8.973], [1.451, 7.346, 4.539], [2.568, 6.97, 7.257], [6.538, 8.211, 9.381], [8.58, 7.489, 3.485], [4.008, 8.871, 0.778], [7.371, 1.88, 3.717], [2.481, 1.166, 2.03], [3.486, 6.186, 2.396], [6.879, 4.278, 7.284]], "Ti": [[6.068, 9.522, 4.434]]}}, "structure_relaxed_by_dft": {"cubic_cell_side_angstrom": 10.037, "positions_angstrom": {"N": [[8.029, 3.269, 6.446], [4.06, 4.634, 9.294], [5.008, 5.589, 3.045], [0.5, 2.404, 7.618], [2.483, 5.223, 1.44], [7.2, 4.025, 8.951], [0.027, 6.983, 3.87], [3.773, 7.203, 0.986], [9.05, 6.09, 9.752], [1.881, 6.339, 8.746], [4.102, 6.159, 7.058], [3.96, 0.334, 1.81], [5.629, 9.28, 0.316], [6.821, 1.152, 5.134]], "O": [[7.282, 6.164, 3.654], [2.476, 2.551, 1.189], [5.375, 3.808, 6.912], [7.285, 4.753, 1.404], [6.139, 1.964, 0.538], [6.891, 5.876, 6.981], [5.515, 8.321, 3.049], [0.743, 4.106, 9.897], [2.805, 6.848, 3.684], [0.532, 8.1, 0.456], [8.603, 1.732, 9.48], [1.854, 8.943, 4.777], [6.502, 1.63, 7.949], [8.342, 7.724, 1.871], [6.474, 6.646, 9.834], [0.695, 3.147, 5.316], [1.765, 1.595, 3.497], [2.851, 3.631, 6.901], [8.69, 0.631, 7.071], [9.91, 4.979, 7.453], [2.458, 1.019, 6.261], [0.576, 0.048, 8.832], [6.584, 0.771, 2.72], [2.936, 8.558, 7.113], [6.763, 3.391, 3.488], [2.861, 9.229, 9.686], [4.418, 9.746, 5.205], [1.614, 6.621, 6.005], [5.968, 8.186, 7.837], [8.12, 8.636, 9.497], [5.667, 7.457, 5.34], [0.528, 3.685, 2.555], [1.273, 0.27, 1.399], [8.996, 1.933, 3.641], [7.781, 8.612, 4.312]], "Si": [[9.607, 1.159, 8.319], [7.449, 1.583, 6.61], [7.491, 5.371, 9.951], [5.746, 6.929, 3.798], [5.621, 0.638, 1.337], [2.931, 9.549, 5.819], [1.863, 2.426, 6.625], [1.321, 9.427, 0.048], [1.54, 3.876, 1.263], [9.666, 3.574, 6.727], [7.082, 2.342, 9.315], [3.141, 5.839, 9.964], [0.462, 2.555, 3.696], [4.071, 4.499, 7.659], [6.541, 4.829, 2.799], [5.612, 6.903, 6.893], [9.039, 7.653, 0.412], [0.412, 5.424, 8.964], [1.463, 7.344, 4.533], [2.578, 6.956, 7.25], [6.547, 8.224, 9.376], [8.605, 7.478, 3.47], [4.006, 8.869, 0.761], [7.355, 1.893, 3.727], [2.459, 1.173, 2.029], [3.469, 6.206, 2.375], [6.871, 4.282, 7.283]], "Ti": [[6.1, 9.465, 4.483]]}}, "run_times": ["a learned potential's quench at 7 K/ps in LAMMPS, 4 melts to a run, 4 runs (397 to 400 atoms): 4,833 to 4,891 s each on 4 vCPUs (AMD EPYC).", "a learned potential's quench of 6 small cells in LAMMPS (82 atoms): 257 s on 4 vCPUs (AMD EPYC).", "r²SCAN relaxation, 6 runs (77 to 82 atoms): 31 to 56 s each on 16 vCPUs (AMD EPYC).", "r²SCAN single point, 6 runs (77 to 82 atoms): 6 to 12 s each on 16 vCPUs (AMD EPYC, Intel Xeon).", "HSE06 single point, 6 runs (77 to 82 atoms): 12 to 31 s each on 16 vCPUs (AMD EPYC, Intel Xeon)."]}